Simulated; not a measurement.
{"formula": "Sc8Se", "space_group": "P-62m", "property": "Bader charges", "method": {"name": "r²SCAN, with Bader's analysis of the density", "program": "our DFT code", "known_error": "In our tests on over 100 crystals, our DFT code's and VASP's mean charges of an element differed by 0.01 e in the median, and by about 0.3 e at most, in perchlorates, where our DFT code's match a calculation with all the electrons."}, "notes": ["A Bader charge is not an oxidation state: in a salt it's usually smaller, and in an alloy it also counts how the atoms share the space.", "Our own script averages the atoms' charges, and gives any maximum of the density on a bond between two like atoms of a non-metal or metalloid to those atoms.", "Electrons between the atoms, as in an electride, count as an atom's unless the density has a maximum there."], "caution": "Some of these results are doubtful; see the notes after them.", "values": {"mean_charges_e": {"Sc": null, "Se": -1.67}, "mean_basin_volumes_Å3": {"Sc": 21.5, "Se": 29.4}, "electrons_outside_the_atoms_per_formula_unit": null}, "structure": {"cell": {"a": 8.313, "c": 3.511}, "sites": [["Sc", "2c", "1/3", "2/3", 0], ["Sc", "3f", 0.2629, 0, 0], ["Sc", "3g", 0.6053, 0, 0.5], ["Se", "1b", 0, 0, 0.5]], "relaxed_in": "r²SCAN", "starting_structure": "a guess, made by putting other elements into another crystal's structure, and relaxing or resizing it with learned potentials"}, "ground_state": {"method": "r²SCAN", "program": "our DFT code", "energy_above_hull_meV_per_atom": 12, "magnetic_order": "none"}, "notes_on_the_results": {"notes": ["The density has maxima away from the nuclei, whose 1.20 electrons per formula unit belong to no atom.", "Some are so faint that a small change of the density could remove them. Sc has +0.36 e with them and about +0.21 without, so its charge is not settled.", "The basins leave out 4% of the cell, where the density is under 0.001 electrons per bohr³ or belongs to no atom."]}, "run_times": {"this_property": ["Our DFT code, r²SCAN single point with Bader charges (9 atoms, 504 k-points): 55 s on 4 vCPUs (AMD EPYC)."]}}